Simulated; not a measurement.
{"formula": "Ni5CuIn2", "space_group": "Pbam", "property": "plasma frequency and Fermi velocity", "method": {"name": "r²SCAN", "program": "The DFT code and BoltzTraP2 26.3.1", "known_error": "In our tests on 28 metals, its plasma frequencies missed the measured ones by 13% in the median and were mostly too high, most of all in the magnets Fe and FeSn, at 1.7 and 2.6 times the measured."}, "notes": ["BoltzTraP2 interpolated the bands from 1170 irreducible k-points. The sums over the Fermi surface are at 300 K, without spin–orbit coupling. The plasma frequency is Drude's, unscreened. All electrons are taken to have one mean free path λ, which isn't calculated. Correlations that make electrons heavier are left out.", "These are the figures of the magnetic order that is given, and can change much with that order."], "caution": "The crystal's structure or ground state is in some doubt; see the notes after the results.", "structure": {"cell": {"a": 5.22, "b": 10.437, "c": 3.749}, "sites": [["Ni", "2a", 0, 0, 0], ["Ni", "4g", 0.0137, 0.2491, 0], ["Ni", "4h", 0.2406, 0.6237, 0.5], ["Cu", "2c", 0, 0.5, 0], ["In", "4h", 0.2382, 0.8725, 0.5]], "relaxed_in": "r²SCAN", "starting_structure": "a guess, made by putting other elements into a known structure and scaling its cell"}, "values": {"plasma_frequency_eV": 3.56, "rms_fermi_velocity_1e5_m_per_s": 3.18, "resistivity_times_mean_free_path_1e-16_ohm_m2": 15.4, "lowest_plasma_frequency_eV": 3.34, "highest_plasma_frequency_eV": 3.71, "resistivity_times_mean_free_path_along_best_axis_1e-16_ohm_m2": 14.5, "resistivity_times_mean_free_path_along_worst_axis_1e-16_ohm_m2": 16.0, "spin_polarisation_of_current_percent": 31}, "ground_state": {"method": "r²SCAN", "program": "dft", "energy_above_hull_meV_per_atom": 72, "magnetic_order": "ferromagnetic", "kind_of_order_is_decided_in_this_method": false}, "notes_on_the_results": {"notes": ["The plasma frequency is 3.71 eV along b, 3.61 along a and 3.34 along c, with a root mean square of 3.56.", "The resistivity times λ is 14.5 × 10⁻¹⁶ Ω m² along a, 15.7 along c and 16.0 along b, with a harmonic mean of 15.4.", "The mean plasma frequency is 2.88 eV for the majority spin and 2.09 eV for the minority spin, which add in squares. In these sums the two spins have 0.14 and 0.47 states per eV and atom, with root-mean-square velocities of 5.47 and 2.12 × 10⁵ m/s. With one relaxation time, the current's spin polarisation is 31%, in favour of the majority spin.", "The remaining notes are on the crystal's structure and ground state.", "The magnetic order is undecided, since the lowest states are too close to rank with confidence. DFT often gives a metal weak moments that the real one lacks, so this one's may not be real."]}, "run_times": {"this_property": ["r²SCAN single point with band energies, 11 runs (16 atoms, 420 k-points, spin-polarised): from 31 s (bands at 235 k-points) to 2.8 min (bands at 292 k-points) on 16 vCPUs, summing to 17 min.", "BoltzTraP2, band interpolation and Boltzmann transport, 4 runs (16 atoms): from 6 s (27 bands, 80 irreducible k-points) to 15 s (28 bands, 1,170 irreducible k-points) on 4 vCPUs (AMD EPYC), summing to 37 s.", "Together these used 4.6 vCPU-hours."]}}